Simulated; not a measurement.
{"material": "amorphous Si₅₈Y₄₂ oxide", "family": "silicate, aluminate and oxynitride glasses", "design": {"Al": 0, "Mg": 0, "Sr": 0, "La": 0, "Y": 42, "Sc": 0, "Ta": 0, "Ti": 0, "nitrogen": 0}, "nominal_atomic_percent": {"Si": 20.79, "Y": 15.05, "O": 64.16}, "method": "One small cell of this glass, which a learned potential quenched from the melt. r²SCAN in the DFT code relaxed the atoms without spin, in a cell whose volume the potential had set, and HSE06 was run on the result. A gap lies between a cell's highest filled and lowest empty levels at Γ, so tail and defect states count. The formation energy is from the elements' crystals and O₂ and N₂ molecules, with no correction. The quench is many orders of magnitude faster than any real melt's, and the glass has no hydrogen or pores, so a deposited film may be denser or lighter. This composition may crystallise or unmix when it is really melted.", "check_against_measurements": "None of these values has been checked against measurements.", "atoms_in_the_cell": {"O": 52, "Si": 17, "Y": 12}, "shows_crystalline_order": false, "formation_energy_ev_per_atom": -3.268, "r2scan_gap_ev": 4.749, "hse06_gap_ev": 5.841, "relaxation": {"converged": true, "steps": 7, "energy_change_ev": -0.111, "largest_force_left_ev_per_angstrom": 0.03}, "structure_from_the_learned_potential": {"cubic_cell_side_angstrom": 10.395, "positions_angstrom": {"O": [[2.517, 0.213, 9.422], [1.351, 2.533, 9.587], [4.314, 6.892, 7.529], [2.054, 4.578, 0.703], [5.163, 9.197, 1.385], [2.27, 5.928, 2.916], [9.598, 8.008, 5.167], [8.171, 6.755, 3.396], [2.321, 4.637, 8.363], [8.678, 0.172, 4.591], [3.598, 2.028, 5.115], [3.786, 8.82, 3.464], [8.111, 4.058, 9.235], [7.579, 1.937, 3.01], [9.957, 7.134, 1.585], [6.792, 4.801, 4.366], [3.153, 9.544, 6.612], [7.296, 7.602, 1.079], [8.892, 6.828, 8.824], [1.276, 8.509, 7.974], [0.907, 4.689, 5.515], [8.79, 9.692, 7.14], [6.155, 10.112, 3.682], [6.547, 2.307, 7.972], [2.945, 3.357, 2.934], [6.548, 1.732, 5.367], [0.359, 4.142, 2.788], [9.229, 4.727, 7.121], [7.453, 10.161, 0.602], [4.066, 0.988, 2.698], [4.872, 4.783, 9.224], [6.346, 2.871, 0.171], [9.057, 3.174, 5.156], [9.667, 1.048, 1.512], [5.928, 8.53, 9.435], [0.506, 2.519, 6.97], [8.597, 1.516, 9.499], [6.711, 5.707, 7.63], [1.975, 7.594, 5.402], [5.392, 6.761, 3.415], [9.887, 9.701, 9.912], [4.775, 4.413, 6.565], [3.849, 2.514, 10.386], [0.605, 10.015, 5.972], [4.89, 4.661, 1.379], [5.647, 9.386, 6.839], [2.655, 7.649, 0.071], [0.066, 5.051, 9.538], [1.5, 1.282, 3.62], [6.663, 7.303, 5.52], [8.089, 5.118, 1.396], [3.409, 2.029, 7.869]], "Si": [[2.984, 1.852, 3.611], [8.43, 6.633, 1.761], [4.753, 9.921, 2.824], [7.392, 2.629, 9.291], [8.93, 0.374, 0.303], [5.102, 5.484, 7.764], [10.166, 3.725, 6.184], [4.895, 3.751, 0.047], [1.875, 4.435, 2.33], [1.461, 4.203, 9.621], [9.418, 9.506, 5.65], [1.699, 8.816, 6.412], [7.213, 0.882, 4.175], [6.518, 8.867, 0.488], [9.05, 5.236, 8.69], [6.766, 6.43, 4.185], [2.836, 1.777, 9.362]], "Y": [[9.972, 2.107, 3.297], [0.447, 7.633, 9.983], [4.469, 8.019, 5.448], [2.707, 3.639, 6.486], [6.74, 3.844, 2.353], [3.633, 8.672, 8.838], [3.882, 6.898, 1.823], [0.422, 6.478, 4.159], [7.077, 3.789, 6.275], [7.233, 7.994, 7.573], [4.932, 0.984, 6.663], [0.202, 0.507, 8.149]]}}, "structure_relaxed_by_dft": {"cubic_cell_side_angstrom": 10.395, "positions_angstrom": {"O": [[2.546, 0.218, 9.42], [1.356, 2.523, 9.583], [4.365, 6.907, 7.532], [2.056, 4.582, 0.693], [5.167, 9.203, 1.397], [2.246, 5.95, 2.891], [9.612, 7.989, 5.205], [8.169, 6.832, 3.386], [2.315, 4.651, 8.359], [8.66, 0.124, 4.57], [3.622, 2.02, 5.097], [3.755, 8.84, 3.446], [8.119, 4.059, 9.255], [7.576, 1.901, 3.001], [9.888, 7.09, 1.489], [6.848, 4.844, 4.375], [3.152, 9.543, 6.583], [7.203, 7.479, 1.044], [8.9, 6.82, 8.817], [1.271, 8.542, 7.957], [0.896, 4.677, 5.519], [8.789, 9.698, 7.13], [6.097, 10.112, 3.737], [6.537, 2.331, 7.986], [2.949, 3.387, 2.943], [6.567, 1.725, 5.372], [0.372, 4.152, 2.79], [9.23, 4.706, 7.124], [7.54, 10.065, 0.723], [4.053, 1.005, 2.672], [4.889, 4.788, 9.196], [6.324, 2.897, 0.197], [9.069, 3.137, 5.169], [9.745, 1.056, 1.464], [5.939, 8.595, 9.441], [0.528, 2.517, 6.981], [8.519, 1.487, 9.543], [6.729, 5.697, 7.598], [1.96, 7.584, 5.399], [5.397, 6.764, 3.432], [9.893, 9.711, 9.872], [4.778, 4.426, 6.548], [3.835, 2.549, 10.381], [0.604, 10.02, 5.942], [4.87, 4.7, 1.368], [5.634, 9.388, 6.843], [2.673, 7.632, 0.059], [0.073, 5.041, 9.541], [1.497, 1.321, 3.641], [6.679, 7.344, 5.528], [8.049, 5.041, 1.526], [3.411, 2.045, 7.862]], "Si": [[2.982, 1.873, 3.606], [8.382, 6.587, 1.768], [4.734, 9.938, 2.821], [7.364, 2.641, 9.323], [8.952, 0.359, 0.314], [5.127, 5.484, 7.742], [10.172, 3.703, 6.188], [4.885, 3.784, 0.038], [1.874, 4.445, 2.318], [1.469, 4.194, 9.613], [9.417, 9.496, 5.646], [1.701, 8.827, 6.39], [7.21, 0.86, 4.174], [6.523, 8.84, 0.522], [9.068, 5.224, 8.69], [6.788, 6.47, 4.192], [2.84, 1.789, 9.353]], "Y": [[9.971, 2.124, 3.259], [0.442, 7.624, 9.96], [4.494, 8.028, 5.436], [2.711, 3.635, 6.484], [6.644, 3.808, 2.421], [3.643, 8.672, 8.821], [3.881, 6.93, 1.836], [0.415, 6.464, 4.185], [7.106, 3.788, 6.272], [7.223, 8.007, 7.575], [4.946, 0.988, 6.658], [0.247, 0.491, 8.133]]}}, "run_times": ["a learned potential's quench at 7 K/ps in LAMMPS, 4 melts to a run, 4 runs (399 atoms): 2,358 to 3,654 s each on 4 vCPUs (AMD EPYC).", "a learned potential's quench of 6 small cells in LAMMPS (81 atoms): 161 s on 4 vCPUs (Intel Xeon).", "r²SCAN relaxation, 6 runs (78 to 81 atoms): 40 to 55 s each on 16 vCPUs (AMD EPYC, Intel Xeon).", "r²SCAN single point, 6 runs (78 to 81 atoms): 6 to 11 s each on 16 vCPUs (AMD EPYC, Intel Xeon).", "HSE06 single point, 6 runs (78 to 81 atoms): 20 to 54 s each on 16 vCPUs (Intel Xeon)."]}